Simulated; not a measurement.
{"formula": "Fr6RaCl8", "space_group": "Fm-3m", "property": "relaxed structure and formation energy", "method": {"name": "r²SCAN+rVV10", "program": "dft", "known_error": "On compounds with a large volume per atom in our tests, it missed measured formation enthalpies by 0.06 eV per atom and volumes by 1.7% on average."}, "notes": ["A learned potential took the relaxation's first steps, and DFT finished it. No distortion of lower symmetry was looked for, except any that an order of spins or orbitals brings, so the crystal may be unstable against one.", "The values with spin–orbit coupling rest on a further run, with no atom moved. All the others leave it out.", "The hull is built from a list of measured and predicted phases of these elements, in the same method. Most of those were relaxed by a learned potential and then loosely by DFT, which in a few left the potential's cell as it was.", "A label such as Cl1 counts that element's sites, in the structure's order.", "The formation energy is relative to bcc Fr (a calculated form, as the solid has never been made), bcc Ra and Cl₂ molecules.", "Our list of phases has no other structure of this formula, so none was compared.", "Nearly all the compounds of Fr and Ra from which the hull is built are copies of like elements' compounds, so a missing competing phase is likelier than usual.", "The gap of a halide in r²SCAN+rVV10 is typically 25 to 35% too narrow, by our tests.", "With spin–orbit coupling a gap in r²SCAN+rVV10 is usually too narrow, so it needn't be nearer the real one than the gap without."], "structure": {"cell": {"a": 14.131}, "sites": [["Fr", "24d", 0, 0.25, 0.25], ["Ra", "4a", 0, 0, 0], ["Cl", "8c", 0.25, 0.25, 0.25], ["Cl", "24e", 0.2218, 0, 0]], "relaxed_in": "r²SCAN+rVV10", "before_relaxation": {"source": "a guess, made by putting other elements into another crystal's structure, with its cell estimated from like compounds, by learned potentials and a fit to DFT's volumes", "space_group": "Fm-3m", "cell": {"a": 14.267}, "sites": [["Fr", "24d", 0, 0.25, 0.25], ["Ra", "4a", 0, 0, 0], ["Cl", "8c", 0.25, 0.25, 0.25], ["Cl", "24e", 0.2253, 0, 0]]}}, "values": {"formation_energy_eV_per_atom": -2.33, "energy_above_hull_meV_per_atom": 77, "band_gap_eV": 4.92, "gap_is_direct": true, "least_direct_gap_eV": 4.92, "density_g_per_cm3": 4.35, "volume_Å3_per_atom": 47.03, "magnetic_order": "none", "formation_energy_with_spin_orbit_eV_per_atom": -2.33, "band_gap_with_spin_orbit_eV": 4.76, "least_direct_gap_with_spin_orbit_eV": 4.76, "dimensions_of_bonding": 3, "is_polar": false, "nearest_neighbours_Å": {"Ra–Cl": 3.13, "Fr–Cl": 3.53}, "neighbours": {"Fr": "6 Cl (2 at 3.53 and 4 at 3.56 Å) [FrCl₆ octahedron, angles 77 to 103°]", "Ra": "6 Cl at 3.13 Å [RaCl₆ octahedron]", "Cl1": "6 Fr at 3.53 Å", "Cl2": "1 Ra at 3.13 Å and 4 Fr at 3.56 Å"}, "lowest_mixture_of_other_formulas": [{"formula": "FrCl", "space_group": "Pm-3m", "share_of_atoms": 0.8, "formation_energy_eV_per_atom": -2.266, "structure_is_by_analogy": true}, {"formula": "RaCl2", "space_group": "Pnma", "share_of_atoms": 0.2, "formation_energy_eV_per_atom": -2.971, "structure_is_by_analogy": true}], "energy_above_that_mixture_meV_per_atom": 77}, "notes_on_the_results": {"notes": ["The relaxed crystal is itself among the listed phases, one built by analogy with a form of Cs₆BaCl₈.", "Francium and radium have no stable isotopes, so this crystal is radioactive.", "No moments survive from a start with parallel spins.", "The band gap is direct, at Γ."]}, "run_times": {"relaxation_and_ground_state": ["The learned potential PET-MAD, first guess at the structure, which DFT may not use (15 atoms): 20 s on 4 vCPUs (Intel Xeon).", "r²SCAN+rVV10 single point, 2 runs (15 atoms): 43 s (2×2×2 k-mesh) and 2.5 min (16 k-points, spin-polarised) on 4 vCPUs (Intel Xeon).", "r²SCAN+rVV10 relaxation (15 atoms, 16 k-points, 5 steps): 3.1 min on 4 vCPUs (Intel Xeon).", "r²SCAN+rVV10 relaxation (15 atoms, 4×4×4 k-mesh, 2 steps): 29 s on 16 vCPUs (Intel Xeon).", "r²SCAN+rVV10 single point with band energies (15 atoms, 16 k-points, bands at 22 k-points): 32 s on 16 vCPUs (Intel Xeon).", "r²SCAN+rVV10 single point with band energies (15 atoms, 16 k-points, bands at 2 k-points): 45 s on 4 vCPUs (Intel Xeon).", "r²SCAN+rVV10+SOC single point with band energies, 2 runs (15 atoms, 2×2×2 k-mesh): 2.7 min (bands at 6 k-points) and 8.6 min (with a search for the band edges over many further k-points) on 16 vCPUs (Intel Xeon).", "Together these used 3.8 vCPU-hours."]}}